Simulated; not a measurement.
{"material": "P6₃/mmc WS₂(0001) on F-43m SiGe(110)", "family": "junctions of semiconductors and insulators", "design": {"substrate": "SiGe", "film": "WS2", "fit": 1}, "method": "One abrupt interface between two stoichiometric slabs in vacuum, at 0 K, with the film strained to the substrate. Each crystal was relaxed beforehand in r²SCAN+rVV10 in VASP. The learned potential PET-MAD ranked its faces and endings, and with D3 chose the arrangement, and but for a ferromagnet set the film's thinning and inner displacements and each slab's far face, which DFT holds as they are. r²SCAN+rVV10 in our DFT code (PAW, 480 eV, dipole correction) relaxed up to 6 Å on each side of the interface, and the same atoms of each slab alone, for up to three pairs of endings. The values are those of the pair with the highest work of separation less what its two cuts cost in the potential. Band edges are those of the unstrained bulk crystals in HSE06, plus any spin–orbit shift from r²SCAN in VASP, lined up by the atoms' potentials in each slab's middle, and followed to the interface along any field there.", "check_against_measurements": {"summary": "The valence offsets were compared with published measurements on 103 pairs, whatever face was measured, and the conduction offsets on 40, many of them derived from measured gaps. They were 0.91 and 0.93 eV off (root mean square). Half of the valence offsets were within 0.38 eV, but 19 missed by over 1 eV, and the worst by 3.9 eV. Sorted afterwards, those with a face that is said to be made neutral by a partly filled plane, or with a warning of a field, did no better than predicting no change, and those with a gap of over 6 eV were about 1.2 eV off. The work and the dipole are unchecked. About a fifth of the library was added after this comparison: most of its magnets, ordered alloys and semimetals, every crystal of over 24 atoms, and those with Pr, Nd or a noble gas.", "properties": {"valence offset": {"bar": "missed, with a mean error in a change of 0.92 eV, against a bar of 0.35 and 1.76 for predicting no change", "least_change_taken_as_resolved": "0.95 eV"}, "conduction offset": {"bar": "missed, with a mean error in a change of 0.70 eV, against a bar of 0.35 and 1.42 for predicting no change", "least_change_taken_as_resolved": "0.95 eV"}}}, "known_limit": "Our DFT code often warns that a k-mesh, which is shifted off Γ, lacks the crystal's symmetry. For 107 bulk crystals with that warning, the HSE06 gaps were within 0.1 eV of VASP's. Its effect on the slabs is untested. A slab of diamond, Si, Ge or a Si–Ge alloy has its far face, away from the interface, capped with hydrogen, which the counts of atoms include.", "warnings": ["Nothing tests whether the two crystals would react, or whether this interface could be grown. Other faces, endings or oxygen contents can give very different values."], "caution": "Some of these results are doubtful; see the notes after them.", "substrate": {"formula": "SiGe", "space_group": "F-43m", "lattice_lengths_A": [5.53, 5.53, 5.53], "face": "(110)", "cells_in_the_ending": 1, "outer_planes_before_relaxing": "SiGe, SiGe at 2.0 Å", "hse06_gap_eV": 1.01, "spin_orbit_coupling_included": true, "bare_ionisation_energy_eV": 5.17, "bare_electron_affinity_eV": 4.16}, "film": {"formula": "WS2", "space_group": "P6_3/mmc", "lattice_lengths_A": [3.167, 3.167, 12.419], "face": "(0001)", "cells_in_the_ending": 1, "outer_planes_before_relaxing": "S, W at 1.6 Å", "hse06_gap_eV": 1.5, "spin_orbit_coupling_included": true, "bare_ionisation_energy_eV": 5.44, "bare_electron_affinity_eV": 3.93}, "fit": "10 cells of WS₂(0001) on 4 of SiGe(110), with [1-100] along [001], in 86.5 Å² and 224 atoms; the film is strained by +0.8% and −1.2% in the plane and +0.6% along its normal", "values": {"valence_offset_eV": -0.28, "conduction_offset_eV": 0.22, "work_of_separation_J_per_m2": 0.28, "shortest_distance_across_A": 3.29, "interface_dipole_eV": -0.01, "alignment": "straddling (type I), with the lower conduction edge in SiGe and the higher valence edge in SiGe"}, "standard_errors": {}, "definitions": {"valence_offset_eV": "The film's valence edge less the substrate's.", "conduction_offset_eV": "The film's conduction edge less the substrate's.", "work_of_separation_J_per_m2": "The energy to part the interface into two relaxed slabs, with the film still strained.", "shortest_distance_across_A": "The shortest distance between an atom of the substrate and one of the film.", "interface_dipole_eV": "How far joining raises the film's levels against the substrate's, from where a common vacuum level puts them."}, "search": ["the learned potential PET-MAD, with D3's dispersion, relaxed 32 placings, and has a work of separation of 0.36 J/m² for this one", "SiGe ends, before relaxing and in one cell of its face, in SiGe, SiGe at 2.0 Å", "WS₂ ends, before relaxing and in one cell of its face, in S, W at 1.6 Å"], "other_endings": [], "bonding": "shortest distance across 3.29 Å (S–Ge, the film's atom first); contacts within 1.17 times their covalent radii and 0.7 Å of both atoms' shortest: none", "structure": {"cell_A": [[0.0, 5.53, 0.0], [-15.643, 0.0, 0.0], [0.0, 0.0, 61.44]], "symbols": "Ge Si Ge Si Ge Si Ge Si Ge Si Ge Si Ge Si Ge Si Ge Si Ge Si Ge Si Ge Si H H Ge Si Ge Si Ge Si Ge Si Ge Si Ge Si Ge Si Ge Si Ge Si Ge Si Ge Si Ge Si H H Ge Si Ge Si Ge Si Ge Si Ge Si Ge Si Ge Si Ge Si Ge Si Ge Si Ge Si Ge Si H H Ge Si Ge Si Ge Si Ge Si Ge Si Ge Si Ge Si Ge Si Ge Si Ge Si Ge Si Ge Si H H S W S S W S S W S S W S S W S S W S S W S S W S S W S S W S S W S S W S S W S S W S S W S S W S S W S S W S S W S S W S S W S S W S S W S S W S S W S S W S S W S S W S S W S S W S S W S S W S S W S S W S S W S S W S S W S S W S S W S S W S", "substrate_atoms": 104, "positions_from_the_learned_potential_A": [[-9.77, 2.75, 8.16], [-7.81, 1.4, 8.15], [-11.72, 0.0, 10.08], [-9.77, 4.15, 10.08], [-9.77, 2.77, 12.04], [-11.73, 1.38, 12.04], [-11.73, 0.0, 13.99], [-9.78, 4.15, 13.99], [-9.78, 2.77, 15.95], [-11.73, 1.38, 15.95], [-11.73, 5.53, 17.9], [-9.78, 4.15, 17.9], [-9.78, 2.77, 19.86], [-11.73, 1.38, 19.86], [-11.73, 0.0, 21.81], [-9.78, 4.15, 21.81], [-9.78, 2.77, 23.77], [-11.73, 1.38, 23.77], [-11.73, 0.01, 25.74], [-9.78, 4.14, 25.73], [-9.79, 2.73, 27.68], [-11.74, 1.29, 27.79], [-11.74, 0.17, 30.0], [-9.81, 4.53, 29.23], [-9.77, 3.64, 6.91], [-7.81, 0.52, 6.94], [-5.86, 2.75, 8.16], [-3.9, 1.4, 8.15], [-7.81, 0.0, 10.08], [-5.86, 4.15, 10.08], [-5.86, 2.77, 12.04], [-7.82, 1.38, 12.04], [-7.82, 0.0, 13.99], [-5.87, 4.15, 13.99], [-5.87, 2.77, 15.95], [-7.82, 1.38, 15.95], [-7.82, 5.53, 17.9], [-5.87, 4.15, 17.9], [-5.87, 2.77, 19.86], [-7.82, 1.38, 19.86], [-7.82, 0.0, 21.81], [-5.87, 4.15, 21.81], [-5.87, 2.77, 23.77], [-7.82, 1.38, 23.77], [-7.83, 0.01, 25.74], [-5.87, 4.15, 25.73], [-5.88, 2.74, 27.68], [-7.83, 1.32, 27.77], [-7.85, 0.17, 29.94], [-5.9, 4.52, 29.25], [-5.86, 3.64, 6.91], [-3.9, 0.52, 6.94], [-1.95, 2.75, 8.16], [-15.64, 1.4, 8.15], [-3.9, 0.0, 10.08], [-1.95, 4.15, 10.08], [-1.95, 2.77, 12.04], [-3.91, 1.38, 12.04], [-3.91, 0.0, 13.99], [-1.96, 4.15, 13.99], [-1.96, 2.77, 15.95], [-3.91, 1.38, 15.95], [-3.91, 5.53, 17.9], [-1.96, 4.15, 17.9], [-1.96, 2.77, 19.86], [-3.91, 1.38, 19.86], [-3.91, 0.0, 21.81], [-1.96, 4.15, 21.81], [-1.96, 2.77, 23.77], [-3.91, 1.38, 23.77], [-3.91, 0.02, 25.74], [-1.96, 4.15, 25.73], [-1.95, 2.74, 27.68], [-3.92, 1.34, 27.77], [-3.92, 0.15, 29.9], [-1.94, 4.52, 29.25], [-1.95, 3.64, 6.91], [-15.63, 0.52, 6.94], [-13.68, 2.75, 8.16], [-11.72, 1.4, 8.15], [-15.64, 0.0, 10.08], [-13.68, 4.15, 10.08], [-13.68, 2.77, 12.04], [-15.64, 1.38, 12.04], [0.0, 0.0, 13.99], [-13.69, 4.15, 13.99], [-13.69, 2.77, 15.95], [0.0, 1.38, 15.95], [0.0, 5.53, 17.9], [-13.69, 4.15, 17.9], [-13.69, 2.77, 19.86], [0.0, 1.38, 19.86], [0.0, 0.0, 21.81], [-13.69, 4.15, 21.81], [-13.69, 2.77, 23.77], [0.0, 1.38, 23.77], [-15.64, 0.01, 25.74], [-13.69, 4.14, 25.73], [-13.68, 2.73, 27.68], [-0.01, 1.32, 27.77], [-15.63, 0.18, 29.94], [-13.67, 4.53, 29.23], [-13.68, 3.64, 6.91], [-11.72, 0.52, 6.94], [-8.63, 0.66, 54.53], [-7.07, 5.26, 52.97], [-8.63, 0.66, 51.4], [-7.07, 5.27, 48.35], [-8.63, 0.67, 46.78], [-7.07, 5.27, 45.22], [-8.63, 0.66, 42.12], [-7.07, 5.27, 40.55], [-8.63, 0.66, 38.99], [-7.07, 1.58, 35.99], [-8.63, 2.5, 34.42], [-7.06, 1.58, 32.86], [-11.76, 0.66, 54.53], [-10.2, 5.26, 52.97], [-11.76, 0.66, 51.4], [-10.19, 5.27, 48.35], [-11.76, 0.67, 46.78], [-10.19, 5.27, 45.22], [-11.76, 0.66, 42.12], [-10.19, 5.27, 40.55], [-11.76, 0.66, 38.99], [-10.2, 1.57, 35.97], [-11.76, 2.49, 34.4], [-10.19, 1.57, 32.84], [-10.2, 3.42, 54.53], [-8.63, 2.5, 52.97], [-10.2, 3.42, 51.4], [-8.63, 2.51, 48.35], [-10.19, 3.43, 46.78], [-8.63, 2.51, 45.22], [-10.19, 3.43, 42.12], [-8.63, 2.5, 40.55], [-10.19, 3.43, 38.99], [-8.64, 4.34, 35.98], [-10.2, 5.27, 34.41], [-8.63, 4.34, 32.85], [-14.89, 0.66, 54.53], [-13.33, 5.26, 52.97], [-14.89, 0.66, 51.4], [-13.32, 5.27, 48.35], [-14.89, 0.67, 46.78], [-13.32, 5.27, 45.22], [-14.89, 0.66, 42.12], [-13.32, 5.27, 40.55], [-14.89, 0.66, 38.99], [-13.32, 1.57, 35.97], [-14.89, 2.5, 34.41], [-13.33, 1.57, 32.83], [-13.33, 3.42, 54.53], [-11.76, 2.5, 52.97], [-13.33, 3.42, 51.4], [-11.76, 2.51, 48.35], [-13.32, 3.43, 46.78], [-11.76, 2.51, 45.22], [-13.32, 3.43, 42.12], [-11.76, 2.5, 40.55], [-13.32, 3.43, 38.99], [-11.76, 4.34, 35.97], [-13.33, 5.27, 34.41], [-11.76, 4.33, 32.85], [-2.38, 0.66, 54.53], [-0.81, 5.26, 52.97], [-2.38, 0.66, 51.4], [-0.81, 5.27, 48.35], [-2.37, 0.67, 46.78], [-0.81, 5.27, 45.22], [-2.37, 0.66, 42.12], [-0.81, 5.27, 40.55], [-2.37, 0.66, 38.99], [-0.81, 1.58, 35.98], [-2.38, 2.51, 34.43], [-0.82, 1.58, 32.85], [-0.81, 3.42, 54.53], [-14.89, 2.5, 52.97], [-0.81, 3.42, 51.4], [-14.89, 2.51, 48.35], [-0.81, 3.43, 46.78], [-14.89, 2.51, 45.22], [-0.81, 3.43, 42.12], [-14.89, 2.5, 40.55], [-0.81, 3.43, 38.99], [-14.89, 4.34, 35.97], [-0.81, 5.27, 34.42], [-14.89, 4.34, 32.85], [-5.5, 0.66, 54.53], [-3.94, 5.26, 52.97], [-5.5, 0.66, 51.4], [-3.94, 5.27, 48.35], [-5.5, 0.67, 46.78], [-3.94, 5.27, 45.22], [-5.5, 0.66, 42.12], [-3.94, 5.27, 40.55], [-5.5, 0.66, 38.99], [-3.94, 1.58, 35.99], [-5.5, 2.51, 34.43], [-3.94, 1.59, 32.86], [-3.94, 3.42, 54.53], [-2.38, 2.5, 52.97], [-3.94, 3.42, 51.4], [-2.37, 2.51, 48.35], [-3.94, 3.43, 46.78], [-2.37, 2.51, 45.22], [-3.94, 3.43, 42.12], [-2.37, 2.5, 40.55], [-3.94, 3.43, 38.99], [-2.37, 4.35, 35.99], [-3.94, 5.28, 34.42], [-2.38, 4.34, 32.86], [-7.07, 3.42, 54.53], [-5.51, 2.5, 52.97], [-7.07, 3.42, 51.4], [-5.5, 2.51, 48.35], [-7.07, 3.43, 46.78], [-5.5, 2.51, 45.22], [-7.07, 3.43, 42.12], [-5.5, 2.5, 40.55], [-7.07, 3.43, 38.99], [-5.51, 4.35, 35.99], [-7.07, 5.27, 34.42], [-5.5, 4.34, 32.86]], "relaxed_positions_A": [[-9.77, 2.75, 8.16], [-7.81, 1.4, 8.15], [-11.72, 0.0, 10.08], [-9.77, 4.15, 10.08], [-9.77, 2.77, 12.04], [-11.73, 1.38, 12.04], [-11.73, 0.0, 13.99], [-9.78, 4.15, 13.99], [-9.78, 2.77, 15.95], [-11.73, 1.38, 15.95], [-11.73, 5.53, 17.9], [-9.78, 4.15, 17.9], [-9.78, 2.77, 19.86], [-11.73, 1.38, 19.86], [-11.73, 0.0, 21.81], [-9.78, 4.15, 21.81], [-9.78, 2.77, 23.77], [-11.73, 1.38, 23.77], [-11.73, 0.01, 25.73], [-9.78, 4.15, 25.72], [-9.79, 2.73, 27.67], [-11.74, 1.32, 27.74], [-11.74, 0.2, 29.92], [-9.8, 4.57, 29.14], [-9.77, 3.64, 6.91], [-7.81, 0.52, 6.94], [-5.86, 2.75, 8.16], [-3.9, 1.4, 8.15], [-7.81, 0.0, 10.08], [-5.86, 4.15, 10.08], [-5.86, 2.77, 12.04], [-7.82, 1.38, 12.04], [-7.82, 0.0, 13.99], [-5.87, 4.15, 13.99], [-5.87, 2.77, 15.95], [-7.82, 1.38, 15.95], [-7.82, 5.53, 17.9], [-5.87, 4.15, 17.9], [-5.87, 2.77, 19.86], [-7.82, 1.38, 19.86], [-7.82, 0.0, 21.81], [-5.87, 4.15, 21.81], [-5.87, 2.77, 23.77], [-7.82, 1.38, 23.77], [-7.83, 0.01, 25.73], [-5.87, 4.16, 25.72], [-5.87, 2.73, 27.67], [-7.83, 1.34, 27.74], [-7.84, 0.18, 29.89], [-5.89, 4.58, 29.13], [-5.86, 3.64, 6.91], [-3.9, 0.52, 6.94], [-1.95, 2.75, 8.16], [-15.64, 1.4, 8.15], [-3.9, 0.0, 10.08], [-1.95, 4.15, 10.08], [-1.95, 2.77, 12.04], [-3.91, 1.38, 12.04], [-3.91, 0.0, 13.99], [-1.96, 4.15, 13.99], [-1.96, 2.77, 15.95], [-3.91, 1.38, 15.95], [-3.91, 5.53, 17.9], [-1.96, 4.15, 17.9], [-1.96, 2.77, 19.86], [-3.91, 1.38, 19.86], [-3.91, 0.0, 21.81], [-1.96, 4.15, 21.81], [-1.96, 2.77, 23.77], [-3.91, 1.38, 23.77], [-3.91, 0.02, 25.74], [-1.96, 4.16, 25.72], [-1.95, 2.73, 27.67], [-3.91, 1.36, 27.74], [-3.91, 0.17, 29.86], [-1.94, 4.58, 29.13], [-1.95, 3.64, 6.91], [-15.63, 0.52, 6.94], [-13.68, 2.75, 8.16], [-11.72, 1.4, 8.15], [-15.64, 0.0, 10.08], [-13.68, 4.15, 10.08], [-13.68, 2.77, 12.04], [-15.64, 1.38, 12.04], [0.0, 0.0, 13.99], [-13.69, 4.15, 13.99], [-13.69, 2.77, 15.95], [0.0, 1.38, 15.95], [0.0, 5.53, 17.9], [-13.69, 4.15, 17.9], [-13.69, 2.77, 19.86], [0.0, 1.38, 19.86], [0.0, 0.0, 21.81], [-13.69, 4.15, 21.81], [-13.69, 2.77, 23.77], [0.0, 1.38, 23.77], [-15.64, 0.01, 25.73], [-13.69, 4.15, 25.72], [-13.69, 2.72, 27.67], [-0.0, 1.34, 27.74], [-15.63, 0.19, 29.89], [-13.68, 4.57, 29.14], [-13.68, 3.64, 6.91], [-11.72, 0.52, 6.94], [-8.64, 0.61, 54.77], [-7.07, 5.22, 53.21], [-8.64, 0.61, 51.64], [-7.07, 5.23, 48.59], [-8.63, 0.62, 47.03], [-7.07, 5.22, 45.46], [-8.63, 0.62, 42.36], [-7.07, 5.22, 40.79], [-8.63, 0.62, 39.23], [-7.07, 1.58, 36.04], [-8.63, 2.5, 34.47], [-7.06, 1.59, 32.91], [-11.76, 0.61, 54.77], [-10.2, 5.22, 53.21], [-11.77, 0.61, 51.64], [-10.2, 5.23, 48.59], [-11.76, 0.62, 47.03], [-10.2, 5.22, 45.46], [-11.76, 0.62, 42.36], [-10.2, 5.22, 40.79], [-11.76, 0.62, 39.23], [-10.2, 1.57, 36.03], [-11.76, 2.5, 34.46], [-10.19, 1.58, 32.89], [-10.2, 3.38, 54.77], [-8.64, 2.45, 53.21], [-10.2, 3.38, 51.64], [-8.63, 2.46, 48.59], [-10.2, 3.39, 47.03], [-8.63, 2.46, 45.46], [-10.2, 3.38, 42.36], [-8.63, 2.46, 40.79], [-10.2, 3.38, 39.23], [-8.64, 4.35, 36.03], [-10.2, 5.27, 34.46], [-8.63, 4.34, 32.9], [-14.89, 0.61, 54.77], [-13.33, 5.22, 53.21], [-14.89, 0.61, 51.64], [-13.33, 5.23, 48.59], [-14.89, 0.62, 47.03], [-13.33, 5.22, 45.46], [-14.89, 0.62, 42.36], [-13.33, 5.22, 40.79], [-14.89, 0.62, 39.23], [-13.32, 1.57, 36.03], [-14.89, 2.5, 34.47], [-13.33, 1.58, 32.89], [-13.33, 3.38, 54.77], [-11.77, 2.45, 53.21], [-13.33, 3.38, 51.64], [-11.76, 2.46, 48.59], [-13.33, 3.39, 47.03], [-11.76, 2.46, 45.46], [-13.33, 3.38, 42.36], [-11.76, 2.46, 40.79], [-13.33, 3.38, 39.23], [-11.76, 4.34, 36.02], [-13.32, 5.27, 34.46], [-11.76, 4.33, 32.9], [-2.38, 0.61, 54.77], [-0.82, 5.22, 53.21], [-2.38, 0.61, 51.64], [-0.81, 5.23, 48.59], [-2.38, 0.62, 47.03], [-0.81, 5.22, 45.46], [-2.38, 0.62, 42.36], [-0.81, 5.22, 40.79], [-2.38, 0.62, 39.23], [-0.81, 1.58, 36.04], [-2.38, 2.51, 34.49], [-0.82, 1.59, 32.91], [-0.82, 3.38, 54.77], [-14.9, 2.45, 53.21], [-0.82, 3.38, 51.64], [-14.89, 2.46, 48.59], [-0.81, 3.39, 47.03], [-14.89, 2.46, 45.46], [-0.81, 3.38, 42.36], [-14.89, 2.46, 40.79], [-0.81, 3.38, 39.23], [-14.88, 4.34, 36.03], [-0.81, 5.28, 34.47], [-14.89, 4.33, 32.9], [-5.51, 0.61, 54.77], [-3.95, 5.22, 53.21], [-5.51, 0.61, 51.64], [-3.94, 5.23, 48.59], [-5.51, 0.62, 47.03], [-3.94, 5.22, 45.46], [-5.51, 0.62, 42.36], [-3.94, 5.22, 40.79], [-5.51, 0.62, 39.23], [-3.94, 1.58, 36.05], [-5.5, 2.51, 34.49], [-3.94, 1.6, 32.92], [-3.94, 3.38, 54.77], [-2.38, 2.45, 53.21], [-3.94, 3.38, 51.64], [-2.38, 2.46, 48.59], [-3.94, 3.39, 47.03], [-2.38, 2.46, 45.46], [-3.94, 3.38, 42.36], [-2.38, 2.46, 40.79], [-3.94, 3.38, 39.23], [-2.37, 4.36, 36.04], [-3.94, 5.28, 34.47], [-2.38, 4.35, 32.91], [-7.07, 3.38, 54.77], [-5.51, 2.45, 53.21], [-7.07, 3.38, 51.64], [-5.51, 2.46, 48.59], [-7.07, 3.39, 47.03], [-5.51, 2.46, 45.46], [-7.07, 3.38, 42.36], [-5.51, 2.46, 40.79], [-7.07, 3.38, 39.23], [-5.51, 4.36, 36.04], [-7.07, 5.28, 34.47], [-5.5, 4.35, 32.91]], "largest_force_eV_per_A": 0.03}, "notes_on_the_results": {"warnings": ["Alone, the slab of SiGe has states deep in its gap, as a face that isn't fully reconstructed does. Its bare levels, the dipole and the work may therefore be far from a real surface's.", "The joined cell has next to no gap in r²SCAN, so the offsets depend on how the states there are filled.", "The interface has rearranged, moving an atom of S in WS₂ by 1.9 Å. The work includes that, and another search could end elsewhere."]}, "run_times": ["structure search with the learned potential PET-MAD and D3 (224 atoms): 320 s on 16 vCPUs (AMD EPYC).", "r²SCAN+rVV10 potentials and edges of a bulk crystal in our DFT code, 2 runs (2 to 6 atoms): 3 to 7 s each on 16 vCPUs (AMD EPYC).", "HSE06 band edges of a bulk crystal in our DFT code, 2 runs (2 to 6 atoms): 4 to 10 s each on 16 vCPUs (AMD EPYC).", "r²SCAN+rVV10 relaxation of a slab in our DFT code, 3 runs (104 to 224 atoms): 109 to 757 s each on 16 vCPUs (AMD EPYC).", "r²SCAN+rVV10 single point of a slab in our DFT code, 3 runs (104 to 224 atoms): 59 to 257 s each on 16 vCPUs (AMD EPYC)."]}